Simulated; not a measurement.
{"formula": "La2AtBr5", "space_group": "Pm", "property": "orbital make-up of the electronic states", "method": {"name": "r²SCAN+rVV10, with Löwdin's projections of the states", "program": "our DFT code", "known_error": "In our tests on 61 crystals, our DFT code and VASP agreed within 0.05 eV on a centre and 1 point on a share nine times in ten, but another choice of orbitals often changes a share by 10 to 60% of itself, and typically moves a centre by 0.1 eV, or by 0.3 for an early metal's d and 0.7 for a metal's p."}, "notes": ["Our DFT code projects the states on free atoms' orbitals, made orthogonal by Löwdin's method, and our own script averages over energy, so counts and shares are approximate.", "A shell's centre is the mean energy of the middle 80% of its filled states, over all its element's atoms, and its marks are the means around their 10% and 90% points. Its count includes its share of the bonds, so a formally empty shell has one too.", "Energies are from the valence-band top, and states are counted down to −12 eV, or −17 for La 5d, At 6p and Br 4p. A shell may have gaps between its marks, so its centre is a mean and needn't be a level. Weight in a distant band can pull a mark far out, and the centre too.", "The shares of the highest filled and the lowest empty state are means over any states that are degenerate with them. Those within 0.3 eV can differ, since a flatter band nearby can outweigh that state.", "The rest of the states lies in shells that aren't named, such as most elements' outer s, or in no orbital, as between the atoms. Most metals' empty p shells aren't projected on, so their neighbours' counts and shares take in part of that weight.", "The d shell of La is wide enough to take in part of the neighbours' states, so its weight in the filled states can be too high.", "The f shell of La is empty in the free atom, so its count is mixed in from other states, and its weight in the filled states depends much on the projection.", "r²SCAN puts the empty f levels of La too low, so their share of the lowest empty states can be too high.", "These states are calculated without spin–orbit coupling, which would split At 6p and Br 4p.", "The remaining notes are on the crystal's structure and ground state.", "Nearly all the compounds of At from which the hull is built are copies of like elements' compounds, so a missing competing phase is likelier than usual.", "Spin–orbit coupling, left out unless a result names it, is strong in At. In our r²SCAN tests it raised four astatides' formation energies by 0.2 eV per At atom, lowered KAtF₄'s by as much, and narrowed the astatides' gaps by up to 0.9 eV.", "The gap of a halide in r²SCAN+rVV10 is typically 25 to 35% too narrow, by our tests.", "With spin–orbit coupling a gap in r²SCAN+rVV10 is usually too narrow, so it needn't be nearer the real one than the gap without."], "values": {"filled_shells": {"La 5d": {"electrons_per_atom": 1.7, "centre_eV": null, "lower_mark_eV": null, "upper_mark_eV": -0.8}, "La 4f": {"electrons_per_atom": 0.2, "centre_eV": -1.49, "lower_mark_eV": -2.8, "upper_mark_eV": -0.3}, "At 6p": {"electrons_per_atom": 5.2, "centre_eV": -0.92, "lower_mark_eV": -2.9, "upper_mark_eV": -0.2}, "Br 4p": {"electrons_per_atom": 5.4, "centre_eV": -2.15, "lower_mark_eV": -3.5, "upper_mark_eV": -0.8}}, "shares_within_0.3_eV_of_the_valence_band_top_percent": {"At 6p": 55, "Br 4p": 37, "La 5d": 4, "La 4f": 2, "the rest": 2}, "shares_within_0.3_eV_of_the_conduction_band_bottom_percent": {"La 4f": 95, "La 5d": 3, "Br 4p": 1, "the rest": 1}, "shares_of_the_highest_filled_state_percent": {"Br 4p": 50, "At 6p": 46, "La 5d": 2, "the rest": 2}, "shares_of_the_lowest_empty_state_percent": {"La 4f": 68, "La 5d": 23, "Br 4p": 2, "At 6p": 1, "the rest": 5}}, "structure": {"cell": {"a": 7.896, "b": 4.532, "c": 8.208, "beta": 117}, "sites": [["La", "1a", 0, 0, 0], ["La", "1b", 0.342, 0.5, 0.6676], ["At", "1a", 0.4178, 0, 0.4026], ["Br", "1a", 0.0633, 0, 0.6292], ["Br", "1a", 0.5783, 0, 0.9394], ["Br", "1b", 0.2718, 0.5, 0.0094], ["Br", "1b", 0.7733, 0.5, 0.7396], ["Br", "1b", 0.9733, 0.5, 0.2477]], "relaxed_in": "r²SCAN+rVV10", "starting_structure": "a guess, made by putting other elements into another crystal's structure, with its cell estimated from like compounds, by learned potentials and a fit to DFT's volumes"}, "ground_state": {"method": "r²SCAN+rVV10", "program": "our DFT code", "energy_above_hull_meV_per_atom": 14, "magnetic_order": "none"}, "notes_on_the_results": {"notes": ["Part of La 5d lies far down, among the s bands, which pull its lower mark down to −12.7 eV, and can pull its centre too, which comes out at −3.31 eV, so neither is given as a value."]}, "run_times": {"this_property": ["Our DFT code, r²SCAN+rVV10 single point with density of states (8 atoms, 96 k-points, 768-point k-mesh for the density of states): 77 s on 16 vCPUs (Intel Xeon)."]}}